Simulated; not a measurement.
{"material": "Fm-3m GeTe(110) on I-42d ZnGeAs₂(101)", "family": "junctions of semiconductors and insulators", "design": {"substrate": "ZnGeAs2", "film": "GeTe Fm-3m", "fit": 1}, "method": "One abrupt interface between two stoichiometric slabs in vacuum, at 0 K, with the film strained to the substrate. The bulk runs that line the slabs up are on that build too, but HSE06's edges are from an earlier one, and keep the places that they have there against the middle of r²SCAN+rVV10's gap. Indices are on the axes of each space group's standard setting. Each crystal was relaxed beforehand in r²SCAN+rVV10 in VASP. The learned potential PET-MAD ranked its faces and endings, and with D3 chose the arrangement, and but for magnetic metals and some other magnets set the film's thinning and inner displacements and each slab's far face, which DFT at first holds as they are. On earlier builds of our DFT code (PAW, 480 eV, dipole correction), r²SCAN+rVV10 first relaxed up to 6 Å on each side of the interface, and the same atoms of each slab alone, for up to three pairs of endings. The reported pair is the one that then had the highest work of separation less the cost of its two cuts, which is the potential's less what the bare slabs gain in DFT. Our DFT code's own optimiser moved every atom of the film, in the joined cell and alone, and the substrate's outer layers in the joined cell. The bare substrate stayed as it was. In the joined cell and the film alone the film also started from the evenly strained crystal's heights, and the lower result counts. Band edges are those of the unstrained bulk crystals in HSE06, plus any spin–orbit shift, lined up by the atoms' potentials in each slab's middle, and followed to the interface along any field there. The spin–orbit shifts of GeTe are HSE06's own, on that build. They're how far the whole zone's edges move, against the mean potential, when the coupling is turned on. The spin–orbit shifts of ZnGeAs₂ are from r²SCAN in VASP.", "check_against_measurements": {"summary": "The valence offsets were compared with published measurements on 103 pairs, whatever face was measured, and the conduction offsets on 40, many of them derived from measured gaps. They were 0.91 and 0.93 eV off (root mean square). Half of the valence offsets were within 0.38 eV, but 19 missed by over 1 eV, and the worst by 3.9 eV. Sorted afterwards, those with a face that is said to be made neutral by a partly filled plane, or with a warning of a field, did no better than predicting no change, and those with a gap of over 6 eV were about 1.2 eV off. The work and the dipole are unchecked. About a fifth of the library was added after this comparison: most of its magnets, ordered alloys and semimetals, every crystal of over 24 atoms, and those with Pr, Nd or a noble gas.", "properties": {"valence offset": {"bar": "missed, with a mean error in a change of 0.92 eV, against a bar of 0.35 and 1.76 for predicting no change", "least_change_taken_as_resolved": "0.95 eV"}, "conduction offset": {"bar": "missed, with a mean error in a change of 0.70 eV, against a bar of 0.35 and 1.42 for predicting no change", "least_change_taken_as_resolved": "0.95 eV"}}}, "known_limit": "Our DFT code often warns that a k-mesh, which is shifted off Γ, lacks the crystal's symmetry. For 107 bulk crystals with that warning, the HSE06 gaps were within 0.1 eV of VASP's. Its effect on the slabs is untested.", "warnings": ["Nothing tests how far the two crystals would react in time, or whether this interface could be grown. Other faces, endings or oxygen contents can give very different values."], "caution": "Some of these results are doubtful; see the notes after them.", "substrate": {"formula": "ZnGeAs2", "space_group": "I-42d", "lattice_lengths_A": [5.655, 5.655, 11.166], "face": "(101)", "cells_in_the_ending": 2, "outer_planes_before_relaxing": "Zn, As at 0.6 Å, Zn at 1.3 Å, As₂ at 1.9 Å", "on_the_relaxed_bare_face": "each element's outermost atom lies at a depth of 0.0 Å for As, 0.5 Å for Zn and 2.1 Å for Ge", "hse06_gap_eV": 1.02, "r2scan_rvv10_gap_without_spin_orbit_coupling_eV": 0.66, "spin_orbit_coupling_included": true, "bare_ionisation_energy_eV": 4.97, "bare_electron_affinity_eV": 3.95}, "film": {"formula": "GeTe", "space_group": "Fm-3m", "lattice_lengths_A": [5.945, 5.945, 5.945], "face": "(110)", "cells_in_the_ending": 1, "outer_planes_before_relaxing": "GeTe, GeTe at 2.1 Å", "on_the_relaxed_bare_face": "each element's outermost atom lies at a depth of 0.0 Å for Te and 0.5 Å for Ge", "note": "The lattice lengths are the unstrained crystal's, and the bare levels the strained film's.", "hse06_gap_eV": 0.26, "r2scan_rvv10_gap_without_spin_orbit_coupling_eV": 0.12, "spin_orbit_coupling_included": true, "bare_ionisation_energy_eV": 4.43, "bare_electron_affinity_eV": 4.17}, "fit": "3 cells of GeTe(110) on 2 of ZnGeAs₂(101), with [001] along [010], in 70.8 Å² and 146 atoms; the film is strained by −0.8% and −4.9% in the plane, and started at +2.7% along its normal", "values": {"valence_offset_eV": 0.37, "conduction_offset_eV": -0.39, "work_of_separation_J_per_m2": 0.48, "shortest_distance_across_A": 2.58, "interface_dipole_eV": -0.18, "alignment": "straddling (type I), with the lower conduction edge in GeTe and the higher valence edge in GeTe"}, "standard_errors": {}, "definitions": {"valence_offset_eV": "The film's valence edge less the substrate's.", "conduction_offset_eV": "The film's conduction edge less the substrate's.", "work_of_separation_J_per_m2": "The energy to part the interface into two relaxed slabs, with the film still strained.", "shortest_distance_across_A": "The shortest distance between an atom of the substrate and one of the film.", "interface_dipole_eV": "How far joining raises the film's levels against the substrate's, from where a common vacuum level puts them."}, "search": ["the learned potential PET-MAD, with D3's dispersion, relaxed 32 placings, and has a work of separation of 0.48 J/m² for this one", "ZnGeAs₂(101) is made neutral by a partly filled outer plane, and ends, before relaxing and in 2 cells of its face, in Zn, As at 0.6 Å, Zn at 1.3 Å, As₂ at 1.9 Å", "GeTe ends, before relaxing and in one cell of its face, in GeTe, GeTe at 2.1 Å"], "other_endings": [], "bonding": "shortest distance across 2.58 Å (Ge–As, the film's atom first); contacts within 1.17 times their covalent radii and 0.7 Å of both atoms' shortest: Ge–As 1.4 per nm² at 2.58 Å, Te–Zn 2.8 per nm² at 2.62–2.78 Å", "structure": {"cell_A": [[5.655, 0.0, 0.0], [0.0, 12.516, 0.0], [0.0, 0.0, 64.0]], "symbols": "Zn As Zn As As Ge Ge As As Ge Ge As As Zn Zn As As Zn Zn As As Ge Ge As As Ge Ge As As Zn Zn As As Zn Zn As As Ge Ge As As Ge Ge As As Zn Zn As As Zn Zn As As Ge Ge As As Ge Ge As As Zn Zn As As Zn Zn As As Ge Ge As As Ge Ge As As Zn As Zn Ge Te Ge Te Ge Te Ge Te Ge Te Ge Te Ge Te Ge Te Ge Te Ge Te Ge Te Ge Te Ge Te Ge Te Ge Te Ge Te Ge Te Ge Te Ge Te Ge Te Ge Te Ge Te Ge Te Ge Te Ge Te Ge Te Ge Te Ge Te Ge Te Ge Te Ge Te Ge Te Ge Te", "substrate_atoms": 80, "positions_from_the_learned_potential_A": [[0.07, 0.33, 8.08], [1.78, 1.78, 7.56], [0.45, 3.4, 8.79], [4.09, 11.47, 9.01], [1.59, 5.56, 8.92], [2.82, 0.98, 9.61], [0.31, 7.19, 10.12], [1.46, 9.24, 10.03], [4.26, 2.87, 10.28], [5.64, 11.01, 10.88], [2.86, 4.76, 10.87], [1.41, 0.39, 11.55], [4.17, 6.7, 11.6], [0.03, 2.29, 12.17], [2.75, 8.64, 12.09], [4.24, 10.44, 12.8], [1.43, 4.19, 12.78], [2.83, 12.32, 13.42], [0.0, 6.06, 13.42], [4.24, 1.69, 14.05], [1.41, 7.95, 14.05], [2.83, 3.57, 14.68], [0.0, 9.83, 14.68], [1.41, 11.72, 15.31], [4.24, 5.46, 15.31], [0.0, 1.08, 15.94], [2.83, 7.34, 15.94], [1.41, 2.97, 16.57], [4.24, 9.22, 16.57], [0.0, 4.85, 17.2], [2.83, 11.11, 17.2], [4.24, 0.48, 17.83], [1.42, 6.74, 17.83], [2.83, 2.36, 18.47], [0.0, 8.62, 18.47], [4.24, 4.25, 19.1], [1.41, 10.5, 19.1], [2.83, 6.13, 19.73], [0.0, 12.39, 19.73], [1.41, 1.75, 20.36], [4.24, 8.01, 20.36], [0.0, 3.64, 20.99], [2.83, 9.9, 20.99], [1.41, 5.52, 21.62], [4.24, 11.78, 21.62], [0.0, 7.41, 22.25], [2.83, 1.15, 22.25], [4.24, 3.03, 22.88], [1.42, 9.29, 22.88], [2.83, 4.92, 23.51], [0.0, 11.17, 23.51], [4.24, 6.8, 24.14], [1.41, 0.54, 24.14], [2.83, 8.68, 24.77], [0.0, 2.43, 24.77], [1.41, 4.31, 25.4], [4.24, 10.57, 25.4], [0.0, 6.19, 26.03], [2.83, 12.45, 26.03], [1.41, 8.08, 26.66], [4.24, 1.82, 26.66], [0.01, 9.98, 27.28], [2.83, 3.71, 27.28], [4.26, 5.57, 27.94], [1.41, 11.87, 27.9], [2.85, 7.45, 28.53], [5.58, 1.17, 28.64], [4.23, 9.36, 29.12], [1.35, 3.1, 29.15], [2.85, 11.29, 29.77], [5.63, 5.0, 29.9], [1.45, 6.86, 30.42], [4.31, 0.52, 30.7], [0.1, 8.82, 30.94], [3.09, 2.56, 30.69], [1.23, 10.89, 31.53], [4.37, 4.21, 31.87], [2.97, 6.21, 32.2], [4.44, 8.12, 32.84], [2.73, 9.73, 32.95], [4.82, 2.31, 55.96], [2.13, 2.32, 56.44], [2.05, 4.41, 54.56], [4.93, 4.39, 54.08], [4.84, 2.32, 51.94], [2.1, 2.31, 52.03], [2.08, 4.39, 50.11], [4.92, 4.39, 49.86], [4.9, 2.31, 47.95], [2.09, 2.31, 47.7], [2.08, 4.39, 45.79], [4.92, 4.39, 45.55], [4.9, 2.31, 43.64], [2.09, 2.31, 43.39], [2.08, 4.39, 41.48], [4.92, 4.39, 41.23], [4.9, 2.43, 39.23], [2.1, 2.3, 39.19], [2.08, 4.31, 36.73], [4.92, 4.34, 37.06], [4.9, 2.32, 35.23], [2.1, 2.23, 34.76], [4.82, 6.48, 55.96], [2.13, 6.49, 56.44], [2.05, 8.58, 54.56], [4.93, 8.57, 54.08], [4.84, 6.49, 51.94], [2.1, 6.48, 52.03], [2.08, 8.57, 50.11], [4.92, 8.57, 49.86], [4.9, 6.48, 47.95], [2.09, 6.48, 47.7], [2.08, 8.57, 45.79], [4.92, 8.57, 45.55], [4.9, 6.48, 43.64], [2.09, 6.48, 43.39], [2.08, 8.57, 41.48], [4.92, 8.57, 41.23], [4.88, 6.5, 39.36], [2.11, 6.39, 39.17], [2.11, 8.6, 37.24], [4.91, 8.61, 36.98], [4.97, 6.76, 34.95], [2.06, 6.37, 34.8], [4.82, 10.65, 55.96], [2.13, 10.66, 56.44], [2.05, 0.24, 54.56], [4.93, 0.22, 54.08], [4.84, 10.66, 51.94], [2.1, 10.65, 52.03], [2.08, 0.22, 50.11], [4.92, 0.22, 49.86], [4.9, 10.65, 47.95], [2.09, 10.65, 47.7], [2.08, 0.22, 45.79], [4.92, 0.22, 45.55], [4.9, 10.65, 43.64], [2.09, 10.65, 43.39], [2.08, 0.22, 41.48], [4.92, 0.22, 41.23], [4.9, 10.7, 39.39], [2.1, 10.63, 39.19], [2.11, 0.44, 37.01], [4.93, 0.21, 37.06], [5.0, 10.69, 35.12], [2.02, 10.64, 35.27]], "relaxed_positions_A": [[0.07, 0.33, 8.08], [1.78, 1.78, 7.56], [0.45, 3.4, 8.79], [4.09, 11.47, 9.01], [1.59, 5.56, 8.92], [2.82, 0.98, 9.61], [0.31, 7.19, 10.12], [1.46, 9.24, 10.03], [4.26, 2.87, 10.28], [5.64, 11.01, 10.88], [2.86, 4.76, 10.87], [1.41, 0.39, 11.55], [4.17, 6.7, 11.6], [0.03, 2.29, 12.17], [2.75, 8.64, 12.09], [4.24, 10.44, 12.8], [1.43, 4.19, 12.78], [2.83, 12.32, 13.42], [0.0, 6.06, 13.42], [4.24, 1.69, 14.05], [1.41, 7.95, 14.05], [2.83, 3.57, 14.68], [0.0, 9.83, 14.68], [1.41, 11.72, 15.31], [4.24, 5.46, 15.31], [0.0, 1.08, 15.94], [2.83, 7.34, 15.94], [1.41, 2.97, 16.57], [4.24, 9.22, 16.57], [0.0, 4.85, 17.2], [2.83, 11.11, 17.2], [4.24, 0.48, 17.83], [1.42, 6.74, 17.83], [2.83, 2.36, 18.47], [0.0, 8.62, 18.47], [4.24, 4.25, 19.1], [1.41, 10.5, 19.1], [2.83, 6.13, 19.73], [0.0, 12.39, 19.73], [1.41, 1.75, 20.36], [4.24, 8.01, 20.36], [0.0, 3.64, 20.99], [2.83, 9.9, 20.99], [1.41, 5.52, 21.62], [4.24, 11.78, 21.62], [0.0, 7.41, 22.25], [2.83, 1.15, 22.25], [4.24, 3.03, 22.88], [1.42, 9.29, 22.88], [2.83, 4.92, 23.51], [0.0, 11.17, 23.51], [4.24, 6.8, 24.14], [1.41, 0.54, 24.14], [2.83, 8.68, 24.77], [0.0, 2.43, 24.77], [1.41, 4.31, 25.4], [4.24, 10.57, 25.4], [0.0, 6.19, 26.03], [2.83, 12.45, 26.03], [1.41, 8.08, 26.66], [4.24, 1.82, 26.66], [0.01, 9.98, 27.29], [2.84, 3.7, 27.28], [4.27, 5.57, 27.94], [1.42, 11.87, 27.91], [2.84, 7.45, 28.52], [5.59, 1.18, 28.64], [4.22, 9.35, 29.13], [1.36, 3.11, 29.18], [2.86, 11.29, 29.77], [5.65, 5.02, 29.89], [1.46, 6.87, 30.43], [4.31, 0.54, 30.71], [0.09, 8.82, 30.95], [3.1, 2.58, 30.71], [1.21, 10.91, 31.51], [4.42, 4.23, 31.88], [3.01, 6.22, 32.19], [4.48, 8.14, 32.91], [2.7, 9.67, 32.85], [4.75, 2.09, 55.78], [2.11, 2.09, 56.26], [1.99, 4.2, 54.37], [4.89, 4.16, 53.94], [4.71, 2.18, 51.66], [2.02, 2.1, 51.94], [1.93, 4.29, 49.9], [4.84, 4.2, 49.72], [4.73, 2.24, 47.56], [2.01, 2.1, 47.67], [1.95, 4.35, 45.62], [4.85, 4.22, 45.53], [4.76, 2.28, 43.46], [2.03, 2.13, 43.42], [1.97, 4.36, 41.3], [4.88, 4.22, 41.33], [4.84, 2.31, 39.21], [2.06, 2.16, 39.19], [2.03, 4.2, 36.59], [4.9, 4.15, 37.04], [4.82, 2.1, 35.21], [2.12, 2.12, 34.67], [4.76, 6.26, 55.78], [2.11, 6.27, 56.26], [1.99, 8.38, 54.36], [4.89, 8.33, 53.95], [4.71, 6.35, 51.66], [2.02, 6.27, 51.93], [1.93, 8.45, 49.93], [4.85, 8.38, 49.72], [4.74, 6.44, 47.55], [2.02, 6.28, 47.68], [1.95, 8.55, 45.55], [4.85, 8.39, 45.52], [4.76, 6.43, 43.43], [2.03, 6.28, 43.44], [1.98, 8.46, 41.24], [4.87, 8.37, 41.31], [4.76, 6.37, 39.33], [2.06, 6.25, 39.16], [2.08, 8.5, 37.16], [4.94, 8.35, 37.03], [4.9, 6.56, 34.9], [2.04, 6.29, 34.79], [4.76, 10.43, 55.79], [2.1, 10.44, 56.26], [1.99, 0.03, 54.36], [4.89, -0.02, 53.95], [4.71, 10.53, 51.67], [2.03, 10.45, 51.94], [1.93, 0.12, 49.93], [4.85, 0.02, 49.72], [4.73, 10.59, 47.55], [2.02, 10.46, 47.66], [1.94, 0.14, 45.58], [4.85, 0.05, 45.51], [4.76, 10.63, 43.41], [2.03, 10.45, 43.42], [2.0, 0.27, 41.27], [4.87, 0.05, 41.31], [4.8, 10.61, 39.34], [2.06, 10.45, 39.21], [2.05, 0.36, 36.88], [4.92, 0.01, 37.09], [4.86, 10.41, 35.11], [2.06, 10.5, 35.25]], "largest_force_eV_per_A": 0.01}, "notes_on_the_results": {"warnings": ["ZnGeAs₂'s bare levels, and so the dipole, are those of its partly filled plane, and may be far from a real surface's. So may the line-up, where the crystals hardly bond.", "Spin–orbit coupling may close or invert GeTe's gap, so its edges may be out by a few tenths of an eV.", "The film is thin, and has vacuum above it, so one under an electrode could keep more polarisation. Where the cell is wide enough, it may have lost its field by splitting into columns that are polarised in opposite directions, in a pattern that depends on the cell and can differ between the joined cell and the film alone. The comparison with measurements had nearly rigid films, and doesn't test a freed one.", "The comparison with measurements had no search of the whole zone, and took every spin–orbit shift from r²SCAN, so it doesn't test how the edges of GeTe are found here."]}, "run_times": ["structure search with the learned potential PET-MAD and D3 (146 atoms): 287 s on 16 vCPUs (AMD EPYC).", "r²SCAN+rVV10 potentials and edges of a bulk crystal in our DFT code, 2 runs (2 to 8 atoms): 3 to 7 s each on 16 vCPUs (AMD EPYC, Intel Xeon).", "HSE06 band edges of a bulk crystal in our DFT code, 2 runs (2 to 8 atoms): 5 to 28 s each on 16 vCPUs (AMD EPYC, Intel Xeon).", "r²SCAN+rVV10 relaxation of a slab in our DFT code, 3 runs (66 to 146 atoms): 150 to 1,538 s each on 16 vCPUs (Intel Xeon).", "r²SCAN+rVV10 single point of a slab in our DFT code, 3 runs (66 to 146 atoms): 62 to 466 s each on 16 vCPUs (Intel Xeon).", "r²SCAN+rVV10 single point of a slab in our DFT code, 3 runs (146 atoms): 165 to 673 s each on 16 vCPUs (Intel Xeon).", "r²SCAN+rVV10 single point of a slab in our DFT code, 4 runs (66 to 80 atoms): 121 to 247 s each on 8 vCPUs (Intel Xeon).", "potentials and band edges of a bulk crystal in our DFT code, in r²SCAN+rVV10, 2 runs (2 to 8 atoms): 4 s each on 16 vCPUs (AMD EPYC).", "r²SCAN+rVV10 relaxation of a slab in our DFT code, by its own optimiser, 4 runs (66 to 146 atoms): 70 to 886 s each on 32 vCPUs (AMD EPYC, Intel Xeon).", "HSE06 band edges of ZnGeAs₂, at listed points and over the zone, in our DFT code (8 atoms): 15 s on 16 vCPUs (Intel Xeon).", "HSE06 band edges of GeTe, at listed points and over the zone, in our DFT code (2 atoms): 10 s on 16 vCPUs (AMD EPYC).", "HSE06 band edges of GeTe over the zone, without and with spin–orbit coupling, each started from r²SCAN, in our DFT code (2 atoms): 27 s on 16 vCPUs (Intel Xeon)."]}